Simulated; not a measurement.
{"material": "amorphous Al₇₀Si₂₀Sc₁₀ oxide", "family": "silicate, aluminate and oxynitride glasses", "design": {"Al": 70, "Mg": 0, "Sr": 0, "La": 0, "Y": 0, "Sc": 10, "Ta": 0, "Ti": 0, "nitrogen": 0}, "nominal_atomic_percent": {"Al": 26.92, "Si": 7.69, "Sc": 3.85, "O": 61.54}, "method": "One small cell of this glass, which a learned potential quenched from the melt. r²SCAN in the DFT code relaxed the atoms without spin, in a cell whose volume the potential had set, and HSE06 was run on the result. A gap lies between a cell's highest filled and lowest empty levels at Γ, so tail and defect states count. The formation energy is from the elements' crystals and O₂ and N₂ molecules, with no correction. The quench is many orders of magnitude faster than any real melt's, and the glass has no hydrogen or pores, so a deposited film may be denser or lighter. This composition may crystallise or unmix when it is really melted.", "check_against_measurements": "None of these values has been checked against measurements.", "atoms_in_the_cell": {"Al": 21, "O": 48, "Sc": 3, "Si": 6}, "shows_crystalline_order": false, "formation_energy_ev_per_atom": -3.136, "r2scan_gap_ev": 4.417, "hse06_gap_ev": 5.525, "relaxation": {"converged": true, "steps": 7, "energy_change_ev": -0.06, "largest_force_left_ev_per_angstrom": 0.058}, "structure_from_the_learned_potential": {"cubic_cell_side_angstrom": 9.822, "positions_angstrom": {"Al": [[5.124, 3.286, 5.548], [6.562, 8.625, 9.451], [0.655, 7.199, 2.719], [2.367, 3.356, 3.852], [0.702, 9.636, 1.087], [8.061, 8.507, 6.836], [9.483, 4.268, 2.294], [5.642, 1.719, 8.48], [6.765, 1.508, 3.61], [9.202, 3.277, 5.015], [0.835, 8.243, 8.076], [5.599, 3.248, 1.249], [6.82, 4.195, 8.15], [7.929, 1.716, 0.584], [3.562, 7.281, 9.094], [3.442, 8.388, 2.218], [2.785, 0.283, 7.526], [5.517, 7.053, 7.11], [0.2, 6.273, 5.631], [9.624, 3.505, 9.198], [3.995, 5.694, 1.997]], "O": [[3.318, 5.74, 8.314], [7.228, 8.051, 1.156], [6.997, 6.793, 3.989], [6.123, 5.523, 7.451], [1.229, 6.633, 4.254], [8.326, 0.368, 6.748], [3.914, 1.153, 8.648], [4.055, 9.345, 3.683], [6.736, 2.084, 1.946], [0.991, 0.319, 7.528], [9.22, 3.085, 1.036], [7.92, 4.56, 2.914], [5.184, 1.781, 4.475], [4.274, 7.075, 5.866], [1.657, 8.577, 2.188], [0.588, 3.613, 3.724], [9.09, 8.138, 3.062], [1.524, 5.39, 6.395], [5.878, 2.817, 7.108], [5.163, 7.875, 8.681], [9.657, 7.743, 6.551], [4.099, 2.396, 1.072], [4.085, 9.517, 1.011], [7.941, 2.275, 4.526], [2.604, 1.672, 3.681], [8.8, 0.37, 1.542], [3.436, 3.796, 5.277], [0.131, 5.876, 1.633], [1.824, 1.01, 0.504], [8.984, 1.891, 8.764], [6.49, 8.238, 6.21], [7.79, 7.837, 8.447], [0.808, 6.453, 8.592], [6.863, 9.565, 3.372], [8.678, 5.086, 5.306], [3.465, 0.612, 6.01], [8.414, 4.738, 8.786], [4.126, 6.971, 3.242], [6.665, 0.562, 9.357], [2.606, 8.462, 8.17], [1.391, 3.901, 8.704], [0.145, 8.52, 9.684], [5.388, 4.904, 1.467], [6.416, 3.046, 9.475], [0.076, 2.582, 6.443], [2.878, 4.722, 2.913], [6.05, 4.49, 4.776], [3.36, 6.979, 0.957]], "Sc": [[8.909, 6.654, 9.733], [3.116, 5.876, 4.848], [5.55, 8.016, 4.41]], "Si": [[7.319, 5.262, 4.206], [9.49, 1.291, 7.294], [3.744, 0.886, 4.464], [3.432, 1.074, 0.494], [7.944, 8.933, 2.328], [1.819, 5.277, 8.011]]}}, "structure_relaxed_by_dft": {"cubic_cell_side_angstrom": 9.822, "positions_angstrom": {"Al": [[5.116, 3.278, 5.545], [6.559, 8.612, 9.455], [0.644, 7.207, 2.731], [2.366, 3.348, 3.836], [0.701, 9.646, 1.081], [8.045, 8.492, 6.841], [9.497, 4.294, 2.304], [5.652, 1.723, 8.485], [6.773, 1.516, 3.614], [9.206, 3.268, 5.021], [0.844, 8.257, 8.057], [5.604, 3.267, 1.244], [6.833, 4.197, 8.145], [7.933, 1.735, 0.601], [3.556, 7.292, 9.105], [3.426, 8.377, 2.217], [2.8, 0.293, 7.519], [5.505, 7.031, 7.11], [0.187, 6.253, 5.642], [9.649, 3.498, 9.2], [3.979, 5.689, 1.982]], "O": [[3.331, 5.753, 8.309], [7.245, 8.053, 1.156], [6.968, 6.789, 4.037], [6.135, 5.509, 7.421], [1.206, 6.609, 4.257], [8.332, 0.354, 6.782], [3.919, 1.16, 8.655], [4.056, 9.345, 3.666], [6.747, 2.117, 1.958], [1.005, 0.335, 7.516], [9.223, 3.108, 1.041], [7.933, 4.599, 2.909], [5.175, 1.789, 4.45], [4.283, 7.05, 5.85], [1.638, 8.586, 2.197], [0.587, 3.62, 3.737], [9.07, 8.135, 3.079], [1.524, 5.39, 6.409], [5.894, 2.807, 7.101], [5.163, 7.853, 8.684], [9.644, 7.739, 6.549], [4.117, 2.383, 1.091], [4.066, 9.495, 0.995], [7.955, 2.247, 4.551], [2.588, 1.661, 3.667], [8.804, 0.378, 1.552], [3.431, 3.794, 5.264], [0.14, 5.896, 1.615], [1.83, 1.02, 0.516], [9.002, 1.878, 8.788], [6.46, 8.256, 6.23], [7.78, 7.804, 8.453], [0.825, 6.474, 8.593], [6.861, 9.574, 3.364], [8.66, 5.068, 5.319], [3.485, 0.626, 6.003], [8.443, 4.731, 8.758], [4.114, 6.961, 3.237], [6.662, 0.552, 9.353], [2.618, 8.464, 8.145], [1.416, 3.914, 8.727], [0.152, 8.549, 9.662], [5.374, 4.924, 1.422], [6.446, 3.041, 9.476], [0.051, 2.607, 6.48], [2.879, 4.713, 2.905], [6.033, 4.458, 4.733], [3.317, 6.975, 0.955]], "Sc": [[8.933, 6.649, 9.709], [3.102, 5.856, 4.846], [5.524, 8.009, 4.427]], "Si": [[7.308, 5.259, 4.211], [9.49, 1.291, 7.31], [3.745, 0.886, 4.44], [3.439, 1.072, 0.504], [7.945, 8.938, 2.334], [1.828, 5.289, 8.021]]}}, "run_times": ["a learned potential's quench at 7 K/ps in LAMMPS, 4 melts to a run, 4 runs (398 to 400 atoms): 3,684 to 3,747 s each on 4 vCPUs (AMD EPYC).", "a learned potential's quench of 6 small cells in LAMMPS (78 atoms): 180 s on 4 vCPUs (AMD EPYC).", "r²SCAN relaxation, 6 runs (78 atoms): 26 to 85 s each on 16 vCPUs (Intel Xeon).", "r²SCAN single point, 6 runs (78 atoms): 11 to 19 s each on 16 vCPUs (Intel Xeon).", "HSE06 single point, 6 runs (78 atoms): 15 to 27 s each on 16 vCPUs (AMD EPYC, Intel Xeon)."]}